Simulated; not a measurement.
{"property": "how strain changes a point defect's energies", "host": "diamond", "formula": "C", "defect": "Al on a site of C paired with B on a site of C", "symbol": "Al_C–B_C", "method": "Plane-wave PAW DFT, in a supercell of 256 sites with one k-point away from Γ, Gaussian smearing of 0.01 eV and no symmetry, at 0 K and without vibrations, dispersion or spin–orbit coupling. Each charge starts from its own lowest site, structure and spin, which a search of many sites, rebonded shapes and random moves had found in r²SCAN and HSE06, without strain and with an older build. HSE06 relaxed the atoms to 0.005 eV/Å without strain, and to 0.01 at each strain of the series. DD-r²SCAN and r²SCAN each moved the atoms again, without strain. Each method has its own lattice and elastic constants, and its cutoff's middle is 390 eV in HSE06, 450 eV in DD-r²SCAN and 450 eV in r²SCAN. DD-r²SCAN is a dielectric-dependent global hybrid on r²SCAN, whose 17.3% of exact exchange is the inverse of r²SCAN's optical permittivity. G₀W₀ gives only the slope of the host's gap, on r²SCAN's orbitals and lattice and among 6×6×6 k-points. Each relaxed cell was searched for lower electronic states, with an open shell's net spin held. A strained one starts from the unstrained structure and magnetic order, so another form may come lower under strain. Dipoles come from the stress less the perfect supercell's, averaged over the defect's own symmetry. Charged formation energies have Kumagai and Oba's correction, with r²SCAN's static permittivity and its slope in the strain. Their dipoles take the band edge's own slope, in place of the program's estimated offset.", "known_error": "Against measurements, and as a share of their mean size, HSE06 missed the volumes of 12 dopants in Si, Ge, GaAs and diamond by 20% on average, the pressure shifts of 16 levels in Si, Ge, GaAs and InP by 19%, and the traceless dipoles of 6 defects in Si and diamond by 26%, with every clear sign right. Most of those levels' shifts are largely the band's own. No other host was checked, and so no oxide or nitride.", "definitions": "Strain and stress are positive in tension. The conventional cell's a lies along x and its b in the plane of x and y, and tensors are listed as xx, yy, zz, yz, xz and xy. The elastic dipole is minus the formation energy's slope in the strain, with the atoms' chemical potentials fixed. The relaxation volume is that energy's slope in the pressure, where 1 Å³ is 6.24 meV/GPa. It's the crystal's change of volume at a fixed number of sites. An atom's listed neighbours are only its nearest, and may leave out bonds that are over about a tenth longer. A charged defect's values depend on where its electrons go, and have the Fermi level tied to the valence band's top unless they name the conduction band. Where a strain splits either edge, dipoles and slopes take its mean, while the series takes the highest valence state and the lowest conduction one. Under biaxial strain the crystal is a film on the named plane with a free face, and under uniaxial stress a bar along the named direction with free sides, both by linear elasticity. Slopes are for the printed orientation under each equivalent plane or direction. The series takes at each sign the one that lowers the energy most, as if the defect could turn. Each charge is oriented and turned by itself, so the difference of two charges' printed slopes needn't be a level's.", "notes": ["By the search it can also take the charge -2, at which it wasn't strained."], "host_crystal": {"space_group": "Fd-3m", "a_b_c_Å": {"HSE06": [3.545, 3.545, 3.545], "DD-r²SCAN": [3.546, 3.546, 3.546], "r²SCAN": [3.56, 3.56, 3.56]}, "volume_per_atom_Å3": {"HSE06": 5.57, "DD-r²SCAN": 5.57, "r²SCAN": 5.64}, "bulk_modulus_GPa": {"HSE06": 471, "DD-r²SCAN": 471, "r²SCAN": 451}, "elastic_constants_in_HSE06_GPa": {"C11": 1138, "C12": 137, "C44": 609}, "band_gap_eV": {"HSE06": 5.33, "DD-r²SCAN": 5.62, "r²SCAN": 4.36}, "gap_under_pressure_meV_per_GPa": {"HSE06": 5.3, "DD-r²SCAN": 5.4, "r²SCAN": 5.1, "G₀W₀": 6.2}, "dipole_to_add_per_unit_charge_for_the_conduction_band_in_HSE06_eV": [2.5, 2.5, 2.5, 0.0, 0.0, 0.0]}, "states": [{"charge": 1, "net_spin_μB": 1, "structure_in_HSE06": {"point_group_within_0.04_Å": "m", "in_words": "One B has 3 C at 1.52 Å and 1 Al at 1.90 Å, and lies 0.56 Å from a site of C, which in the perfect crystal has 4 neighbours at a mean 1.53 Å. One Al has 3 C at 1.80 to 1.86 Å and 1 B at 1.90 Å, and lies 0.19 Å from a site of C, which in the perfect crystal has 4 neighbours at a mean 1.53 Å. The largest moments, in μB, are 0.26 on C.", "nearest_atoms_Å": ["B 0.56 -0.55 -0.55", "Al -0.56 0.55 0.55", "C -0.72 -1.13 -1.13", "C 1.14 0.73 -1.14", "C 1.14 -1.14 0.73", "C -1.63 1.67 -0.36", "C -1.63 -0.36 1.67", "C 0.38 1.68 1.68"]}, "Bader_charges_and_volumes_in_HSE06": "B +1.80 e and 2.3 Å³; Al +2.37 e and 3.4 Å³", "elastic_dipole_eV": {"HSE06": [26.7, 32.3, 32.3, -6.9, 3.3, 3.3], "DD-r²SCAN": [26.8, 32.7, 32.7, -6.7, 3.2, 3.2], "r²SCAN": [26.8, 32.1, 32.1, -6.5, 3.4, 3.4]}, "relaxation_volume_Å3": {"HSE06": 10.4, "DD-r²SCAN": 10.5, "r²SCAN": 10.8}, "relaxation_volume_with_the_Fermi_level_at_the_conduction_band_Å3": {"HSE06": 11.2, "DD-r²SCAN": 11.3, "r²SCAN": 11.6}, "slopes_of_the_formation_energy": {"meV_per_%_of_biaxial_strain": {"(0 0 1), (0 1 0)": {"HSE06": -512, "DD-r²SCAN": -523, "r²SCAN": -520}, "(1 0 0)": {"HSE06": -582, "DD-r²SCAN": -594, "r²SCAN": -585}}, "meV_per_%_of_strain_under_uniaxial_stress": {"[1 1 0], [1 0 1]": {"HSE06": -286, "DD-r²SCAN": -291, "r²SCAN": -291}, "[1 -1 0], [1 0 -1]": {"HSE06": -221, "DD-r²SCAN": -226, "r²SCAN": -223}, "[0 1 1]": {"HSE06": -219, "DD-r²SCAN": -226, "r²SCAN": -222}, "[0 1 -1]": {"HSE06": -358, "DD-r²SCAN": -362, "r²SCAN": -355}}}}, {"charge": 0, "net_spin_μB": 0, "structure_in_HSE06": {"point_group_within_0.04_Å": "3m", "in_words": "One B has 3 C at 1.52 Å and 1 Al at 1.94 Å, and lies 0.51 Å from a site of C, which in the perfect crystal has 4 neighbours at a mean 1.53 Å. One Al has 3 C at 1.78 Å and 1 B at 1.94 Å, and lies on a site of C, which in the perfect crystal has 4 neighbours at a mean 1.53 Å.", "nearest_atoms_Å": ["B -0.56 0.56 -0.56", "Al 0.56 -0.56 0.56", "C 0.69 1.17 -1.17", "C -1.17 -0.69 -1.17", "C -1.17 1.17 0.69", "C 1.61 -1.61 -0.41", "C -0.41 -1.61 1.61", "C 1.61 0.41 1.61"]}, "Bader_charges_and_volumes_in_HSE06": "B +1.81 e and 2.3 Å³; Al +2.37 e and 3.3 Å³", "elastic_dipole_eV": {"HSE06": [31.2, 31.2, 31.2, 6.3, -6.3, 6.3], "DD-r²SCAN": [31.5, 31.5, 31.5, 6.2, -6.2, 6.2], "r²SCAN": [30.9, 30.9, 30.9, 6.0, -6.0, 6.0]}, "relaxation_volume_Å3": {"HSE06": 10.6, "DD-r²SCAN": 10.7, "r²SCAN": 11.0}, "slopes_of_the_formation_energy": {"meV_per_%_of_biaxial_strain": {"(0 0 1), (0 1 0), (1 0 0)": {"HSE06": -549, "DD-r²SCAN": -560, "r²SCAN": -551}}, "meV_per_%_of_strain_under_uniaxial_stress": {"[1 1 0], [1 0 -1], [0 1 1]": {"HSE06": -335, "DD-r²SCAN": -340, "r²SCAN": -333}, "[1 -1 0], [1 0 1], [0 1 -1]": {"HSE06": -208, "DD-r²SCAN": -214, "r²SCAN": -211}}}}, {"charge": -1, "net_spin_μB": 1, "structure_in_HSE06": {"point_group_within_0.04_Å": "3m", "in_words": "One B has 3 C at 1.53 Å and 1 Al at 1.85 Å, and lies 0.35 Å from a site of C, which in the perfect crystal has 4 neighbours at a mean 1.53 Å. One Al has 3 C at 1.77 Å and 1 B at 1.85 Å, and lies on a site of C, which in the perfect crystal has 4 neighbours at a mean 1.53 Å. The largest moments, in μB, are 0.32 on B and 0.17 on Al.", "nearest_atoms_Å": ["B -0.54 0.54 -0.54", "Al 0.54 -0.54 0.54", "C 0.60 1.26 -1.26", "C -1.26 -0.60 -1.26", "C -1.26 1.26 0.60", "C 1.56 -1.56 -0.48", "C -0.48 -1.56 1.56", "C 1.56 0.48 1.56"]}, "Bader_charges_and_volumes_in_HSE06": "B +1.24 e and 3.7 Å³; Al +2.35 e and 3.3 Å³", "elastic_dipole_eV": {"HSE06": [33.5, 33.5, 33.5, 4.1, -4.1, 4.1], "DD-r²SCAN": [33.7, 33.7, 33.7, 4.1, -4.1, 4.1], "r²SCAN": [32.7, 32.7, 32.7, 4.0, -4.0, 4.0]}, "relaxation_volume_Å3": {"HSE06": 11.4, "DD-r²SCAN": 11.5, "r²SCAN": 11.6}, "relaxation_volume_with_the_Fermi_level_at_the_conduction_band_Å3": {"HSE06": 10.5, "DD-r²SCAN": 10.6, "r²SCAN": 10.8}, "slopes_of_the_formation_energy": {"meV_per_%_of_biaxial_strain": {"(0 0 1), (0 1 0), (1 0 0)": {"HSE06": -589, "DD-r²SCAN": -599, "r²SCAN": -584}}, "meV_per_%_of_strain_under_uniaxial_stress": {"[1 1 0], [1 0 -1], [0 1 1]": {"HSE06": -333, "DD-r²SCAN": -338, "r²SCAN": -329}, "[1 -1 0], [1 0 1], [0 1 -1]": {"HSE06": -250, "DD-r²SCAN": -255, "r²SCAN": -248}}}}], "levels": [{"transition": "(+1/0)", "notes": ["In r²SCAN it lies outside the gap."], "above_the_valence_band_eV": {"HSE06": 0.03, "DD-r²SCAN": 0.14, "r²SCAN": -0.26}, "growth_of_its_distance_from_the_valence_band_meV_per_GPa": {"HSE06": 2, "DD-r²SCAN": 2, "r²SCAN": 1}, "growth_of_its_distance_from_the_conduction_band_meV_per_GPa": {"HSE06": 4, "DD-r²SCAN": 4, "r²SCAN": 4}}, {"transition": "(0/-1)", "above_the_valence_band_eV": {"HSE06": 2.27, "DD-r²SCAN": 2.28, "r²SCAN": 1.7}, "growth_of_its_distance_from_the_valence_band_meV_per_GPa": {"HSE06": 5, "DD-r²SCAN": 5, "r²SCAN": 4}, "growth_of_its_distance_from_the_conduction_band_meV_per_GPa": {"HSE06": 1, "DD-r²SCAN": 1, "r²SCAN": 1}}], "agreement_of_the_methods": "Each of the defect's volumes and slopes has 3 methods. Of the 19 that aren't close to zero, they agree on every sign, and their range is a median 3% of the largest size. They agree on the order of the charges' volumes.", "series_in_HSE06": {"hydrostatic_pressure": {"volume_change_%": [-1.5, 0.0, 1.5], "pressure_GPa": [7.27, 0.0, -6.85], "band_gap_eV": [5.365, 5.327, 5.29], "charge_+1": {"change_in_formation_energy_meV": [459, 0, -454], "the_same_at_the_conduction_band_meV": [497, 0, -491], "mean_distance_from_B_to_its_3_nearest_C_Å": [1.515, 1.522, 1.528], "mean_distance_from_Al_to_its_3_nearest_C_Å": [1.812, 1.818, 1.824]}, "charge_0": {"change_in_formation_energy_meV": [471, 0, -466], "mean_distance_from_B_to_its_3_nearest_C_Å": [1.512, 1.519, 1.526], "mean_distance_from_Al_to_its_3_nearest_C_Å": [1.776, 1.781, 1.786]}, "charge_-1": {"change_in_formation_energy_meV": [506, 0, -499], "mean_distance_from_B_to_its_3_nearest_C_Å": [1.523, 1.53, 1.538], "mean_distance_from_Al_to_its_3_nearest_C_Å": [1.765, 1.772, 1.779]}, "(+1/0)_above_the_valence_band_eV": [0.038, 0.026, 0.014], "(0/-1)_above_the_valence_band_eV": [2.307, 2.272, 2.238]}, "biaxial_strain_on_(0 0 1)_unless_another_is_named": {"strain_%": [-2.0, -1.0, 0.0, 1.0, 2.0], "stress_GPa": [-26.75, -12.89, 0.0, 11.97, 23.08], "volume_change_per_unit_strain": 1.76, "band_gap_eV": [5.068, 5.2, 5.327, 4.951, 4.59], "rise_of_the_valence_top_beyond_its_mean_slope_meV": [146, 69, 0, 130, 254], "what_spin–orbit_coupling_would_add_to_that_rise_meV": [0, 0, 0, -5, -5], "charge_+1": {"plane": ["(0 0 1)", "(0 0 1)", null, "(1 0 0)", "(1 0 0)"], "change_in_formation_energy_meV": [1049, 547, 0, -462, -947], "the_same_at_the_conduction_band_meV": [790, 420, 0, -838, -1684], "mean_distance_from_B_to_its_3_nearest_C_Å": [1.507, 1.514, 1.522, 1.529, 1.537], "mean_distance_from_Al_to_its_3_nearest_C_Å": [1.804, 1.811, 1.818, 1.825, 1.832]}, "charge_0": {"change_in_formation_energy_meV": [1048, 537, 0, -560, -1140], "mean_distance_from_B_to_its_3_nearest_C_Å": [1.504, 1.511, 1.519, 1.527, 1.536], "mean_distance_from_Al_to_its_3_nearest_C_Å": [1.768, 1.775, 1.781, 1.788, 1.794]}, "charge_-1": {"change_in_formation_energy_meV": [1018, 517, 0, -722, -1444], "mean_distance_from_B_to_its_3_nearest_C_Å": [1.513, 1.521, 1.53, 1.539, 1.548], "mean_distance_from_Al_to_its_3_nearest_C_Å": [1.756, 1.764, 1.772, 1.78, 1.789]}, "(+1/0)_above_the_valence_band_eV": [0.025, 0.016, 0.026, -0.072, -0.167], "notes": ["At +1% and +2%, (+1/0) lies in the valence band, so the charge +1 isn't stable in the gap there, though the supercell holds it."], "(0/-1)_above_the_valence_band_eV": [2.242, 2.251, 2.272, 2.11, 1.967]}, "uniaxial_stress_along_[1 1 0]_unless_another_is_named": {"strain_%": [-1.0, 0.0, 1.0], "stress_GPa": [-12.67, 0.0, 11.93], "volume_change_per_unit_strain": 0.87, "band_gap_eV": [5.246, 5.327, 5.129], "rise_of_the_valence_top_beyond_its_mean_slope_meV": [52, 0, 63], "what_spin–orbit_coupling_would_add_to_that_rise_meV": [-4, 0, -4], "charge_+1": {"direction": ["[0 1 1]", null, "[0 1 -1]"], "change_in_formation_energy_meV": [257, 0, -293], "the_same_at_the_conduction_band_meV": [176, 0, -491], "mean_distance_from_B_to_its_3_nearest_C_Å": [1.52, 1.522, 1.528], "mean_distance_from_Al_to_its_3_nearest_C_Å": [1.815, 1.818, 1.822]}, "charge_0": {"direction": ["[1 -1 0]", null, "[1 1 0]"], "change_in_formation_energy_meV": [193, 0, -335], "mean_distance_from_B_to_its_3_nearest_C_Å": [1.517, 1.519, 1.526], "mean_distance_from_Al_to_its_3_nearest_C_Å": [1.778, 1.781, 1.784]}, "charge_-1": {"direction": ["[1 -1 0]", null, "[1 1 0]"], "change_in_formation_energy_meV": [192, 0, -396], "mean_distance_from_B_to_its_3_nearest_C_Å": [1.528, 1.53, 1.537], "mean_distance_from_Al_to_its_3_nearest_C_Å": [1.769, 1.772, 1.777]}, "(+1/0)_above_the_valence_band_eV": [-0.038, 0.026, -0.016], "notes": ["At -1% and +1%, (+1/0) lies in the valence band, so the charge +1 isn't stable in the gap there, though the supercell holds it."], "(0/-1)_above_the_valence_band_eV": [2.271, 2.272, 2.211]}}, "run_times": ["HSE06 relaxation and search for lower states of the perfect supercell, in the DFT code (256 atoms): 571 s on 8 vCPUs (AMD EPYC).", "HSE06 relaxation and search for lower states, in the DFT code, 3 runs (256 atoms): 26 to 44 s each on one H100.", "HSE06 relaxations and searches for lower states under strain of the perfect supercell, in the DFT code, 5 runs (256 atoms): 35 to 60 s each on one H200.", "HSE06 relaxations and searches for lower states under strain of the perfect supercell, in the DFT code, 2 runs (256 atoms): 37 to 60 s each on one H100.", "HSE06 relaxations and searches for lower states under strain, in the DFT code, 3 runs (256 atoms): 134 to 163 s each on one H100.", "DD-r²SCAN relaxation and search for lower states of the perfect supercell, in the DFT code (256 atoms): 37 s on one H200.", "DD-r²SCAN relaxation and search for lower states, in the DFT code, 3 runs (256 atoms): 37 to 44 s each on one H100.", "r²SCAN relaxation and search for lower states of the perfect supercell, in the DFT code (256 atoms): 114 s on 8 vCPUs (AMD EPYC).", "r²SCAN relaxation and search for lower states, in the DFT code, 3 runs (256 atoms): 110 to 189 s each on 8 vCPUs (AMD EPYC)."]}